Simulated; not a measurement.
{"formula": "Gd2Ir2O7", "space_group": "Fd-3m", "property": "orbital make-up of the electronic states", "method": {"name": "r²SCAN, with Löwdin's projections of the states", "program": "our DFT code", "known_error": "In our tests on 61 crystals, our DFT code and VASP agreed within 0.05 eV on a centre and 1 point on a share nine times in ten, but another choice of orbitals often changes a share by 10 to 60% of itself, and typically moves a centre by 0.1 eV, or by 0.3 for an early metal's d and 0.7 for a metal's p."}, "notes": ["Our DFT code projects the states on free atoms' orbitals, made orthogonal by Löwdin's method, and our own script averages over energy, so counts and shares are approximate.", "A shell's centre is the mean energy of the middle 80% of its filled states, over all its element's atoms, and its marks are the means around their 10% and 90% points. Its count includes its share of the bonds, so a formally empty shell has one too.", "What a shell has below the lowest energy that is counted, as in the 2s bands of N, O and F, is left out, so its count can be short.", "r²SCAN puts Gd's filled 4f states about 3 eV too high, and its empty ones too low.", "Energies are from the Fermi level, and states are counted down to −12 eV. A shell may have gaps between its marks, so its centre is a mean and needn't be a level. Weight in a distant band can pull a mark far out, and the centre too.", "Densities of states are of both spins, and are converged to about 5%, except beside narrow peaks and in dips. Those at the Fermi level are averaged over about 0.1 eV, so beside a steep edge they take in its tail.", "The rest of the states lies in shells that aren't named, such as most elements' outer s, or in no orbital, as between the atoms. Most metals' empty p shells aren't projected on, so their neighbours' counts and shares take in part of that weight.", "The d shell of Gd is wide enough to take in part of the neighbours' states, so its weight in the filled states and at the Fermi level can be too high.", "These states are calculated without spin–orbit coupling, which would split Gd 4f and Ir 5d.", "The remaining notes are on the crystal's structure and ground state.", "Without a U, r²SCAN can turn an insulating oxide or halide with moments into a metal.", "The magnetic orders were compared without spin–orbit coupling, which is strong on Ir, and can change which is lowest.", "r²SCAN can give a metal moments that are too large, or that the real one lacks, and can choose the wrong order."], "caution": "The crystal's structure or ground state is in some doubt; see the notes after the results.", "values": {"filled_shells": {"Gd 5d": {"electrons_per_atom": 1.1, "centre_eV": -4.73, "lower_mark_eV": -6.7, "upper_mark_eV": -2.2}, "Gd 4f": {"electrons_per_atom": 7.1, "centre_eV": -4.01, "lower_mark_eV": -4.6, "upper_mark_eV": -3.4}, "Ir 5d": {"electrons_per_atom": 6.7, "centre_eV": -3.23, "lower_mark_eV": -7.3, "upper_mark_eV": -0.4}, "O 2p": {"electrons_per_atom": 4.9, "centre_eV": -4.45, "lower_mark_eV": -7.0, "upper_mark_eV": -1.9}}, "states_at_the_fermi_level_per_eV_per_atom": 0.26, "mean_states_per_eV_per_atom_in_ranges_from_the_fermi_level": {"−1.5 to 0 eV": 0.57, "−0.3 to 0 eV": 0.4, "0 to 0.3 eV": 0.15, "0 to 1.5 eV": 0.12}, "shares_at_the_fermi_level_percent": {"Ir 5d": 65, "O 2p": 30, "Gd 5d": 2, "Gd 4f": 1, "the rest": 2}, "states_at_the_fermi_level_per_eV_per_atom_of_its_element": {"Gd 5d": 0.03, "Gd 4f": 0.007, "Ir 5d": 0.93, "O 2p": 0.12}}, "structure": {"origin_choice": 2, "cell": {"a": 10.249}, "sites": [["Gd", "16c", 0, 0, 0], ["Ir", "16d", 0.5, 0.5, 0.5], ["O", "8a", 0.125, 0.125, 0.125], ["O", "48f", 0.4151, 0.125, 0.125]], "relaxed_in": "r²SCAN", "starting_structure": "a guess, made by putting other elements into another crystal's structure, and relaxing or resizing it with learned potentials"}, "ground_state": {"method": "r²SCAN", "program": "our DFT code", "energy_above_hull_meV_per_atom": 0, "magnetic_order": "ferromagnetic", "kind_of_order_is_decided_in_this_method": false}, "notes_on_the_results": {"notes": ["Within 1.5 eV of the Fermi level the density of states, per eV and atom and averaged over about 0.1 eV, is highest (0.86) at −0.60 eV. It stays above half of that from −1.18 to −0.18 eV. Within 1.5 eV of the Fermi level it is lowest (0.000) at the upper end of that range.", "The remaining notes are on the crystal's structure and ground state.", "The magnetic order is undecided, since the lowest states are too close to rank with confidence.", "The Ir ions lie on a symmetry axis and, by a rough count from the net moment, may have their d level partly filled, and no run started from a Jahn–Teller distortion that alternates from ion to ion. So r²SCAN could have missed a gap that needs such a distortion, or an order of the orbitals or charges.", "Spin–orbit coupling takes the ground state's density of states at the Fermi level from 0.26 to 0.37 per eV per atom."]}, "run_times": {"this_property": ["Our DFT code, r²SCAN single point with density of states (22 atoms, 6×6×6 k-mesh, 11×11×11 k-mesh for the density of states, spin-polarised): 50 s on 16 vCPUs (AMD EPYC)."]}}